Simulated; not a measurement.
{"material": "Pbam Pb₃O₄(100) on R3m BaTiO₃(11-20)", "family": "junctions of semiconductors and insulators", "design": {"substrate": "BaTiO3 R3m", "film": "Pb3O4", "fit": 1}, "method": "One abrupt interface between two stoichiometric slabs in vacuum, at 0 K, with the film strained to the substrate. Indices are on the axes of each space group's standard setting. Each crystal was relaxed beforehand in r²SCAN+rVV10 in VASP. The learned potential PET-MAD ranked its faces and endings, and with D3 chose the arrangement, and but for magnetic metals and some other magnets set the film's thinning and inner displacements and each slab's far face, which DFT holds as they are. r²SCAN+rVV10 in our DFT code (PAW, 480 eV, dipole correction) relaxed up to 6 Å on each side of the interface, and the same atoms of each slab alone, for up to three pairs of endings. The values are those of the pair with the highest work of separation less the cost of its two cuts, which is the potential's less what the bare slabs gain in DFT. Band edges are those of the unstrained bulk crystals in HSE06, plus any spin–orbit shift from r²SCAN in VASP, lined up by the atoms' potentials in each slab's middle, and followed to the interface along any field there.", "check_against_measurements": {"summary": "The valence offsets were compared with published measurements on 103 pairs, whatever face was measured, and the conduction offsets on 40, many of them derived from measured gaps. They were 0.91 and 0.93 eV off (root mean square). Half of the valence offsets were within 0.38 eV, but 19 missed by over 1 eV, and the worst by 3.9 eV. Sorted afterwards, those with a face that is said to be made neutral by a partly filled plane, or with a warning of a field, did no better than predicting no change, and those with a gap of over 6 eV were about 1.2 eV off. The work and the dipole are unchecked. About a fifth of the library was added after this comparison: most of its magnets, ordered alloys and semimetals, every crystal of over 24 atoms, and those with Pr, Nd or a noble gas.", "properties": {"valence offset": {"bar": "missed, with a mean error in a change of 0.92 eV, against a bar of 0.35 and 1.76 for predicting no change", "least_change_taken_as_resolved": "0.95 eV"}, "conduction offset": {"bar": "missed, with a mean error in a change of 0.70 eV, against a bar of 0.35 and 1.42 for predicting no change", "least_change_taken_as_resolved": "0.95 eV"}}}, "warnings": ["Nothing tests how far the two crystals would react in time, or whether this interface could be grown. Other faces, endings or oxygen contents can give very different values."], "caution": "Some of these results are doubtful; see the notes after them.", "substrate": {"formula": "BaTiO3", "space_group": "R3m", "lattice_lengths_A": [5.654, 5.654, 6.944], "face": "(11-20)", "cells_in_the_ending": 1, "outer_planes_before_relaxing": "O, BaTiO at 1.4 Å, O₂ at 2.8 Å (the cut goes through a plane of O₂, and leaves it partly filled, with O)", "on_the_relaxed_bare_face": "each element's outermost atom lies at a depth of 0.0 Å for O, 1.0 Å for Ba and 1.2 Å for Ti", "hse06_gap_eV": 3.67, "r2scan_rvv10_gap_without_spin_orbit_coupling_eV": 2.6, "spin_orbit_coupling_included": true, "bare_ionisation_energy_eV": 7.01, "bare_electron_affinity_eV": 3.35}, "film": {"formula": "Pb3O4", "space_group": "Pbam", "lattice_lengths_A": [6.808, 9.883, 3.439], "face": "(100)", "cells_in_the_ending": 1, "outer_planes_before_relaxing": "O₂, Pb₃ at 1.1 Å, O₂ at 2.2 Å", "on_the_relaxed_bare_face": "each element's outermost atom lies at a depth of 0.0 Å for O and 0.9 Å for Pb", "note": "The lattice lengths are the unstrained crystal's, and the bare levels the strained film's.", "hse06_gap_eV": 1.74, "r2scan_rvv10_gap_without_spin_orbit_coupling_eV": 1.23, "spin_orbit_coupling_included": true, "bare_ionisation_energy_eV": 6.45, "bare_electron_affinity_eV": 4.71}, "fit": "2 cells of Pb₃O₄(100) on 3 of BaTiO₃(11-20), with [001] along [2-201], in 68.0 Å² and 203 atoms; the film is strained by +0.7% and −0.7% in the plane and +0.1% along its normal", "values": {"valence_offset_eV": 0.7, "conduction_offset_eV": -1.23, "work_of_separation_J_per_m2": 1.01, "shortest_distance_across_A": 2.03, "interface_dipole_eV": 0.13, "alignment": "straddling (type I), with the lower conduction edge in Pb₃O₄ and the higher valence edge in Pb₃O₄"}, "standard_errors": {}, "definitions": {"valence_offset_eV": "The film's valence edge less the substrate's.", "conduction_offset_eV": "The film's conduction edge less the substrate's.", "work_of_separation_J_per_m2": "The energy to part the interface into two relaxed slabs, with the film still strained.", "shortest_distance_across_A": "The shortest distance between an atom of the substrate and one of the film.", "interface_dipole_eV": "How far joining raises the film's levels against the substrate's, from where a common vacuum level puts them."}, "search": ["the learned potential PET-MAD, with D3's dispersion, relaxed 32 placings, and has a work of separation of 1.14 J/m² for this one", "BaTiO₃ ends, before relaxing and in one cell of its face, in O, BaTiO at 1.4 Å, O₂ at 2.8 Å (the cut goes through a plane of O₂, and leaves it partly filled, with O)", "Pb₃O₄ ends, before relaxing and in one cell of its face, in O₂, Pb₃ at 1.1 Å, O₂ at 2.2 Å"], "other_endings": [], "bonding": "shortest distance across 2.03 Å (O–Ti, the film's atom first); contacts within 1.17 times their covalent radii and 0.7 Å of both atoms' shortest: O–Ti 2.9 per nm² at 2.03 Å, Pb–O 4.4 per nm² at 2.12–2.37 Å, O–Ba 2.9 per nm² at 2.61–2.70 Å, Pb–Ba 1.5 per nm² at 3.62 Å", "structure": {"cell_A": [[-3.986, 5.664, 0.0], [-8.018, -5.664, 0.0], [0.0, 0.0, 56.0]], "symbols": "O Ba Ti O O O Ba Ti O O O Ba Ti O O O Ba Ti O O O Ba Ti O O O Ba Ti O O O Ba Ti O O O Ba Ti O O O Ba Ti O O O Ba Ti O O O Ba Ti O O O Ba Ti O O O Ba Ti O O O Ba Ti O O O Ba Ti O O O Ba Ti O O O Ba Ti O O O Ba Ti O O O Ba Ti O O O Ba Ti O O O Ba Ti O O O O Pb Pb Pb O O O O Pb Pb Pb O O O O Pb Pb Pb O O O O Pb Pb Pb O O O O Pb Pb Pb O O O O Pb Pb Pb O O O O Pb Pb Pb O O O O Pb Pb Pb O O O O Pb Pb Pb O O O O Pb Pb Pb O O O O Pb Pb Pb O O O O Pb Pb Pb O O O O Pb Pb Pb O O O O Pb Pb Pb O O", "substrate_atoms": 105, "positions_from_the_learned_potential_A": [[-2.04, -1.43, 6.5], [-4.01, 5.64, 7.54], [-6.0, 3.03, 7.76], [-4.04, 2.67, 7.68], [-6.03, 4.16, 9.17], [-6.05, 1.24, 9.02], [-4.0, 2.82, 10.53], [-5.95, 0.08, 10.48], [-0.08, -0.05, 10.48], [-6.04, 1.34, 11.9], [-6.03, 4.17, 11.93], [-3.99, 5.66, 13.33], [-5.96, 2.89, 13.33], [-4.06, 2.77, 13.33], [-6.03, 4.17, 14.73], [-6.04, 1.34, 14.76], [-4.0, 2.83, 16.16], [-5.96, 0.05, 16.16], [-4.05, 5.6, 16.16], [-6.04, 1.34, 17.55], [-6.03, 4.17, 17.59], [-3.99, 5.66, 18.98], [-5.96, 2.89, 18.98], [-4.06, 2.77, 18.98], [-6.05, 4.17, 20.35], [-6.04, 1.36, 20.43], [-3.97, 2.83, 21.8], [-5.96, 0.05, 21.86], [-0.1, -0.06, 21.77], [-6.07, 1.33, 23.29], [-6.05, 4.21, 23.17], [-11.95, -0.04, 24.63], [-5.97, 2.98, 24.49], [-4.14, 2.71, 24.68], [-6.23, 4.06, 25.91], [-10.04, -1.43, 6.5], [-8.02, -0.02, 7.54], [-10.02, -2.63, 7.76], [-8.06, -3.0, 7.68], [-10.05, -1.51, 9.17], [-2.04, 1.24, 9.02], [-8.01, -2.84, 10.53], [-1.94, 0.08, 10.48], [-8.08, -0.05, 10.48], [-2.04, 1.34, 11.9], [-10.05, -1.49, 11.93], [-8.01, -0.0, 13.33], [-9.97, -2.78, 13.33], [-8.08, -2.89, 13.33], [-10.05, -1.49, 14.73], [-2.04, 1.34, 14.76], [-8.01, -2.84, 16.16], [-1.96, 0.05, 16.16], [-8.07, -0.06, 16.16], [-2.04, 1.34, 17.55], [-10.05, -1.49, 17.59], [-8.01, -0.0, 18.98], [-9.97, -2.78, 18.98], [-8.08, -2.89, 18.98], [-10.06, -1.52, 20.33], [-2.05, 1.35, 20.4], [-7.98, -2.82, 21.8], [-1.94, 0.1, 21.79], [-8.06, -0.05, 21.79], [-2.02, 1.32, 23.22], [-10.08, -1.47, 23.16], [-8.06, 0.03, 24.63], [-9.84, -2.81, 24.71], [-8.03, -2.82, 24.47], [-9.9, -1.4, 25.85], [-6.04, -1.43, 6.5], [-4.02, -0.02, 7.54], [-6.01, -2.63, 7.76], [-8.04, 2.67, 7.68], [-6.05, -1.51, 9.17], [-10.05, 1.24, 9.02], [-8.0, 2.82, 10.53], [-9.95, 0.08, 10.48], [-4.08, -0.05, 10.48], [-10.04, 1.34, 11.9], [-6.05, -1.49, 11.93], [-4.0, -0.0, 13.33], [-5.97, -2.78, 13.33], [-8.06, 2.77, 13.33], [-6.05, -1.49, 14.73], [-10.04, 1.34, 14.76], [-8.0, 2.83, 16.16], [-9.97, 0.05, 16.16], [-4.07, -0.06, 16.16], [-10.04, 1.34, 17.55], [-6.05, -1.49, 17.59], [-4.0, -0.0, 18.98], [-5.97, -2.78, 18.98], [-8.06, 2.77, 18.98], [-6.04, -1.48, 20.35], [-10.05, 1.35, 20.38], [-4.06, -2.84, 21.8], [-9.95, 0.03, 21.86], [-4.07, -0.02, 21.83], [-10.06, 1.3, 23.19], [-6.02, -1.44, 23.2], [-3.93, 0.03, 24.67], [-5.99, -2.62, 24.77], [-8.13, 2.7, 24.66], [-5.96, -1.2, 25.91], [-8.2, -1.98, 49.5], [-1.54, 0.62, 49.46], [-6.49, -0.78, 48.45], [-7.98, -3.94, 48.58], [-3.4, 1.43, 48.48], [-6.41, -2.83, 47.45], [-9.75, -3.07, 47.4], [-5.74, -0.23, 46.2], [-2.46, -0.04, 46.11], [-7.54, -1.5, 45.12], [-4.01, -1.13, 45.09], [-2.48, 2.06, 45.08], [-5.57, -2.24, 44.09], [-4.29, 0.79, 43.99], [-8.3, -2.04, 42.8], [-1.56, 0.59, 42.7], [-6.5, -0.78, 41.75], [-8.02, -3.97, 41.69], [-3.52, 1.34, 41.64], [-6.47, -2.87, 40.68], [-9.74, -3.07, 40.58], [-5.73, -0.23, 39.39], [-2.46, -0.04, 39.29], [-7.53, -1.49, 38.33], [-4.01, -1.14, 38.28], [-2.49, 2.05, 38.23], [-5.57, -2.24, 37.28], [-4.29, 0.79, 37.18], [-8.3, -2.04, 35.99], [-1.56, 0.59, 35.88], [-6.5, -0.78, 34.93], [-8.02, -3.97, 34.88], [-3.52, 1.34, 34.82], [-6.47, -2.87, 33.87], [-9.74, -3.07, 33.77], [-5.73, -0.23, 32.57], [-2.46, -0.04, 32.48], [-7.47, -1.46, 31.64], [-4.0, -1.14, 31.48], [-2.45, 2.08, 31.44], [-5.58, -2.21, 30.5], [-4.3, 0.81, 30.34], [-8.14, -2.14, 28.59], [-1.65, 0.59, 29.0], [-6.4, -0.63, 28.23], [-8.14, -4.07, 27.74], [-3.51, 1.32, 28.12], [-6.39, -3.85, 26.29], [-1.77, 1.59, 26.19], [-10.2, 0.85, 49.5], [-3.53, 3.45, 49.46], [-8.49, 2.06, 48.45], [-9.97, -1.11, 48.58], [-5.39, 4.26, 48.48], [-8.4, -0.0, 47.45], [-11.74, -0.24, 47.4], [-7.73, 2.6, 46.2], [-4.46, 2.79, 46.11], [-9.53, 1.33, 45.12], [-6.0, 1.7, 45.09], [-4.47, 4.9, 45.08], [-7.56, 0.59, 44.09], [-6.29, 3.62, 43.99], [-10.29, 0.79, 42.8], [-3.55, 3.42, 42.7], [-8.5, 2.05, 41.75], [-10.02, -1.14, 41.69], [-5.51, 4.17, 41.64], [-8.46, -0.04, 40.68], [-11.73, -0.24, 40.58], [-7.72, 2.6, 39.39], [-4.45, 2.79, 39.29], [-9.52, 1.34, 38.33], [-6.01, 1.69, 38.28], [-4.49, 4.88, 38.23], [-7.56, 0.59, 37.28], [-6.29, 3.62, 37.18], [-10.29, 0.79, 35.99], [-3.55, 3.42, 35.88], [-8.5, 2.05, 34.93], [-10.02, -1.14, 34.88], [-5.51, 4.17, 34.82], [-8.46, -0.04, 33.87], [-11.73, -0.24, 33.77], [-7.72, 2.6, 32.57], [-4.45, 2.79, 32.48], [-9.51, 1.34, 31.38], [-6.02, 1.71, 31.48], [-4.47, 4.9, 31.51], [-7.52, 0.56, 30.41], [-6.29, 3.63, 30.43], [-10.28, 0.98, 28.99], [-3.09, 3.3, 29.02], [-8.74, 2.29, 27.82], [-9.91, -0.94, 27.94], [-5.47, 4.0, 28.11], [-8.15, 0.29, 27.31], [-3.86, 5.24, 27.22]], "relaxed_positions_A": [[-2.04, -1.43, 6.5], [-4.01, 5.64, 7.54], [-6.0, 3.03, 7.76], [-4.04, 2.67, 7.68], [-6.03, 4.16, 9.17], [-6.05, 1.24, 9.02], [-4.0, 2.82, 10.53], [-5.95, 0.08, 10.48], [-0.08, -0.05, 10.48], [-6.04, 1.34, 11.9], [-6.03, 4.17, 11.93], [-3.99, 5.66, 13.33], [-5.96, 2.89, 13.33], [-4.06, 2.77, 13.33], [-6.03, 4.17, 14.73], [-6.04, 1.34, 14.76], [-4.0, 2.83, 16.16], [-5.96, 0.05, 16.16], [-4.05, 5.6, 16.16], [-6.04, 1.34, 17.55], [-6.03, 4.17, 17.59], [-3.99, 5.66, 18.98], [-5.96, 2.89, 18.98], [-4.06, 2.77, 18.98], [-6.05, 4.17, 20.38], [-6.04, 1.35, 20.46], [-3.97, 2.82, 21.8], [-5.96, 0.04, 21.83], [-0.09, -0.07, 21.79], [-6.07, 1.32, 23.3], [-6.04, 4.18, 23.2], [-11.96, -0.06, 24.63], [-5.97, 2.95, 24.51], [-4.15, 2.69, 24.72], [-6.26, 4.03, 25.94], [-10.04, -1.43, 6.5], [-8.02, -0.02, 7.54], [-10.02, -2.63, 7.76], [-8.06, -3.0, 7.68], [-10.05, -1.51, 9.17], [-2.04, 1.24, 9.02], [-8.01, -2.84, 10.53], [-1.94, 0.08, 10.48], [-8.08, -0.05, 10.48], [-2.04, 1.34, 11.9], [-10.05, -1.49, 11.93], [-8.01, -0.0, 13.33], [-9.97, -2.78, 13.33], [-8.08, -2.89, 13.33], [-10.05, -1.49, 14.73], [-2.04, 1.34, 14.76], [-8.01, -2.84, 16.16], [-1.96, 0.05, 16.16], [-8.07, -0.06, 16.16], [-2.04, 1.34, 17.55], [-10.05, -1.49, 17.59], [-8.01, -0.0, 18.98], [-9.97, -2.78, 18.98], [-8.08, -2.89, 18.98], [-10.06, -1.51, 20.36], [-2.05, 1.34, 20.42], [-7.99, -2.83, 21.8], [-1.94, 0.07, 21.78], [-8.07, -0.07, 21.8], [-2.03, 1.3, 23.25], [-10.08, -1.51, 23.2], [-8.06, -0.0, 24.61], [-9.85, -2.82, 24.66], [-8.04, -2.86, 24.48], [-9.89, -1.41, 25.85], [-6.04, -1.43, 6.5], [-4.02, -0.02, 7.54], [-6.01, -2.63, 7.76], [-8.04, 2.67, 7.68], [-6.05, -1.51, 9.17], [-10.05, 1.24, 9.02], [-8.0, 2.82, 10.53], [-9.95, 0.08, 10.48], [-4.08, -0.05, 10.48], [-10.04, 1.34, 11.9], [-6.05, -1.49, 11.93], [-4.0, -0.0, 13.33], [-5.97, -2.78, 13.33], [-8.06, 2.77, 13.33], [-6.05, -1.49, 14.73], [-10.04, 1.34, 14.76], [-8.0, 2.83, 16.16], [-9.97, 0.05, 16.16], [-4.07, -0.06, 16.16], [-10.04, 1.34, 17.55], [-6.05, -1.49, 17.59], [-4.0, -0.0, 18.98], [-5.97, -2.78, 18.98], [-8.06, 2.77, 18.98], [-6.03, -1.48, 20.38], [-10.04, 1.34, 20.41], [-4.06, -2.86, 21.8], [-9.96, 0.04, 21.84], [-4.07, -0.04, 21.84], [-10.06, 1.28, 23.2], [-6.02, -1.46, 23.22], [-3.95, -0.01, 24.64], [-6.0, -2.65, 24.75], [-8.14, 2.66, 24.68], [-5.98, -1.24, 25.93], [-8.21, -1.99, 49.5], [-1.54, 0.61, 49.46], [-6.5, -0.78, 48.45], [-7.98, -3.95, 48.58], [-3.4, 1.42, 48.48], [-6.42, -2.84, 47.45], [-9.75, -3.08, 47.4], [-5.74, -0.24, 46.2], [-2.47, -0.05, 46.11], [-7.54, -1.51, 45.12], [-4.01, -1.14, 45.09], [-2.48, 2.05, 45.08], [-5.57, -2.25, 44.09], [-4.3, 0.78, 43.99], [-8.3, -2.05, 42.8], [-1.56, 0.58, 42.7], [-6.51, -0.79, 41.75], [-8.03, -3.98, 41.69], [-3.52, 1.33, 41.64], [-6.47, -2.88, 40.69], [-9.74, -3.08, 40.59], [-5.74, -0.24, 39.39], [-2.46, -0.05, 39.29], [-7.53, -1.5, 38.34], [-4.02, -1.15, 38.28], [-2.5, 2.04, 38.23], [-5.57, -2.25, 37.28], [-4.3, 0.78, 37.18], [-8.3, -2.05, 35.99], [-1.56, 0.58, 35.89], [-6.51, -0.79, 34.93], [-8.03, -3.98, 34.88], [-3.52, 1.33, 34.82], [-6.47, -2.88, 33.87], [-9.74, -3.08, 33.77], [-5.74, -0.24, 32.58], [-2.46, -0.05, 32.48], [-7.47, -1.47, 31.61], [-4.0, -1.14, 31.48], [-2.49, 2.04, 31.33], [-5.58, -2.21, 30.5], [-4.29, 0.8, 30.37], [-8.11, -2.13, 28.58], [-1.63, 0.58, 29.0], [-6.37, -0.63, 28.19], [-8.1, -4.08, 27.73], [-3.42, 1.31, 27.97], [-6.38, -3.89, 26.3], [-1.77, 1.59, 26.26], [-10.2, 0.84, 49.5], [-3.54, 3.44, 49.46], [-8.49, 2.05, 48.45], [-9.97, -1.11, 48.58], [-5.39, 4.26, 48.48], [-8.41, -0.01, 47.45], [-11.74, -0.24, 47.4], [-7.73, 2.59, 46.2], [-4.46, 2.78, 46.11], [-9.54, 1.32, 45.12], [-6.01, 1.69, 45.09], [-4.48, 4.89, 45.08], [-7.57, 0.59, 44.09], [-6.29, 3.62, 43.99], [-10.3, 0.78, 42.8], [-3.56, 3.41, 42.7], [-8.5, 2.04, 41.75], [-10.02, -1.15, 41.69], [-5.52, 4.16, 41.64], [-8.46, -0.05, 40.69], [-11.73, -0.25, 40.59], [-7.73, 2.59, 39.39], [-4.45, 2.78, 39.29], [-9.53, 1.33, 38.34], [-6.01, 1.69, 38.28], [-4.49, 4.87, 38.23], [-7.57, 0.59, 37.28], [-6.29, 3.62, 37.18], [-10.3, 0.78, 35.99], [-3.56, 3.41, 35.89], [-8.5, 2.04, 34.93], [-10.02, -1.15, 34.88], [-5.52, 4.16, 34.82], [-8.46, -0.05, 33.87], [-11.73, -0.25, 33.77], [-7.73, 2.59, 32.58], [-4.45, 2.78, 32.48], [-9.51, 1.33, 31.35], [-6.01, 1.7, 31.48], [-4.5, 4.88, 31.48], [-7.52, 0.57, 30.43], [-6.29, 3.62, 30.45], [-10.24, 0.96, 28.99], [-3.06, 3.26, 28.96], [-8.72, 2.3, 27.77], [-9.88, -0.95, 27.91], [-5.44, 3.98, 28.1], [-8.13, 0.29, 27.3], [-3.85, 5.22, 27.22]], "largest_force_eV_per_A": 0.074}, "notes_on_the_results": {"warnings": ["BaTiO₃'s bare levels, and so the dipole, are those of its partly filled plane, and may be far from a real surface's. So may the line-up, where the crystals hardly bond.", "The joined cell has rearranged, moving an atom of O in Pb₃O₄ by 1.3 Å, and another search could end elsewhere."]}, "run_times": ["structure search with the learned potential PET-MAD and D3 (203 atoms): 416 s on 16 vCPUs (AMD EPYC).", "r²SCAN+rVV10 potentials and edges of a bulk crystal in our DFT code, 2 runs (5 to 14 atoms): 8 s each on 16 vCPUs (AMD EPYC, Intel Xeon).", "HSE06 band edges of a bulk crystal in our DFT code, 2 runs (5 to 14 atoms): 6 to 11 s each on 16 vCPUs (AMD EPYC, Intel Xeon).", "r²SCAN+rVV10 relaxation of a slab in our DFT code, 3 runs (98 to 203 atoms): 62 to 790 s each on 16 vCPUs (AMD EPYC, Intel Xeon).", "r²SCAN+rVV10 single point of a slab in our DFT code, 3 runs (98 to 203 atoms): 88 to 677 s each on 16 vCPUs (Intel Xeon)."]}